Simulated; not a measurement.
{"material": "I4/mmm TaNi₂(112) on P2₁2₁2₁ BeO₂H₂(001)", "family": "metals on semiconductors and insulators", "design": {"substrate": "BeO2H2", "film": "TaNi2", "fit": 1}, "method": "One abrupt interface between two stoichiometric slabs in vacuum, at 0 K, with the film strained to the substrate. Indices are on the axes of each space group's standard setting. Each crystal was relaxed beforehand in r²SCAN+rVV10 in VASP. The learned potential PET-MAD ranked its faces and endings, and with D3 chose the arrangement, and but for magnetic metals and some other magnets set the film's thinning and inner displacements and each slab's far face, which DFT holds as they are. r²SCAN+rVV10 in our DFT code (PAW, 480 eV, dipole correction) relaxed up to 6 Å on each side of the interface, and the same atoms of each slab alone, for up to three pairs of endings. The values are those of the pair with the highest work of separation less the cost of its two cuts, which is the potential's less what the bare slabs gain in DFT. Band edges are those of the unstrained bulk crystals in HSE06, plus any spin–orbit shift from r²SCAN in VASP, lined up by the atoms' potentials in each slab's middle, and followed to the interface along any field there.", "check_against_measurements": {"summary": "The barriers were compared with published measurements on 249 pairs, whatever face was measured and with a pair's two barriers related by its measured gap, and were 0.45 eV off for electrons and 0.53 for holes (root mean square), with the largest misses on wide gaps. Their differences between two substrates under one metal beat predicting none, though for electrons only narrowly without the gaps of over 5 eV, but those between two metals on one substrate didn't: they were 0.44 eV off against 0.38, though 70% of those measured at 0.2 eV or more had the right sign. The works were compared with those of 62 pairs, mostly from liquid drops on ceramics or glass and then raised by 28% (the median by which the solid metals' calculated surface energies exceed their liquids' measured surface tensions), and were 0.76 J/m² too high on average, most of all on nitrides, SiC and diamond, and their differences were worse than predicting none (1.04 against 0.54 J/m²). The dipole is unchecked. Where two metals' barriers were calculated to differ by 0.65 eV or more, the measured difference was typically a third of that, so a ranking of metals is the calculation's, and may not hold in real contacts. The 25 electron barriers that were calculated at 0.6 eV or less, with 1.5 eV or more for holes, were 0.5 eV too low on average. About a fifth of the library was added after this comparison: most of its magnets, ordered alloys and semimetals, every crystal of over 24 atoms, and those with Pr, Nd or a noble gas. Eleven electron barriers with those metals, seven of them Cr's, were then 0.77 eV off, or 0.43 without Cr on BN, which was 2.2 eV too low. Three more were stopped unfinished.", "properties": {"electron barrier": {"bar": "missed, with an error in a change of substrate of 0.63 eV, against a bar of 0.40 and 1.31 for predicting no change", "least_change_taken_as_resolved": "0.65 eV"}, "hole barrier": {"bar": "missed, with an error in a change of substrate of 0.80 eV, against a bar of 0.40 and 1.71 for predicting no change", "least_change_taken_as_resolved": "0.8 eV"}}, "failed": {"a barrier's change between two metals on one substrate": "an error of 0.44 eV, against a bar of 0.40 and 0.38 for predicting no change", "work of separation": "an error in a change of 1.04 J/m², against a bar of 0.45 and 0.54 for predicting no change"}}, "known_limit": "Against measurements of liquid metals on crystals with a gap, this method's works of separation did worse than predicting no change. They are those of ideal, clean faces, and can be many times the measured ones, above all on diamond, SiC and nitrides.", "warnings": ["Nothing tests whether the two crystals would react, or whether this interface could be grown. Other faces, endings or oxygen contents can give very different values."], "substrate": {"formula": "BeO2H2", "space_group": "P2_12_12_1", "lattice_lengths_A": [4.432, 4.564, 6.957], "face": "(001)", "cells_in_the_ending": 1, "outer_planes_before_relaxing": "OH, Be at 0.5 Å, OH at 1.2 Å, OH at 1.6 Å", "hse06_gap_eV": 7.6, "r2scan_rvv10_gap_without_spin_orbit_coupling_eV": 6.24, "spin_orbit_coupling_included": false, "bare_ionisation_energy_eV": 8.68, "bare_electron_affinity_eV": 1.08}, "film": {"formula": "TaNi2", "space_group": "I4/mmm", "lattice_lengths_A": [3.135, 3.135, 7.807], "face": "(112)", "cells_in_the_ending": 1, "outer_planes_before_relaxing": "Ni, Ta at 0.6 Å, Ni at 1.3 Å, Ni at 1.9 Å", "note": "The lattice lengths are the unstrained crystal's, and the bare levels the strained film's.", "bare_work_function_eV": 3.87}, "fit": "1 cell of TaNi₂(112) on 1 of BeO₂H₂(001), with [1-10] along [100], in 20.2 Å² and 68 atoms; the film is strained by +1.7% and +0.0% in the plane and −0.5% along its normal", "values": {"electron_barrier_eV": 2.45, "hole_barrier_eV": 5.15, "work_of_separation_J_per_m2": 1.38, "shortest_distance_across_A": 2.11, "interface_dipole_eV": 0.35}, "standard_errors": {"work_of_separation_J_per_m2": 0.1, "electron_barrier_eV": 0.02, "hole_barrier_eV": 0.02, "interface_dipole_eV": 0.21, "shortest_distance_across_A": 0.03}, "definitions": {"electron_barrier_eV": "The substrate's conduction edge less the Fermi level.", "hole_barrier_eV": "The Fermi level less the substrate's valence edge.", "work_of_separation_J_per_m2": "The energy to part the interface into two relaxed slabs, with the film still strained.", "shortest_distance_across_A": "The shortest distance between an atom of the substrate and one of the film.", "interface_dipole_eV": "How far joining raises the film's levels against the substrate's, from where a common vacuum level puts them.", "standard_errors": "Rough allowances for tied endings, a field in a slab, charge in r²SCAN's bands or a semimetal's gap on the k-mesh. They aren't statistical, and leave out the method's own error."}, "search": ["the learned potential PET-MAD, with D3's dispersion, relaxed 96 placings of 6 pairs of endings, and has a work of separation of 1.47 J/m² for this one", "BeO₂H₂ ends, before relaxing and in one cell of its face, in OH, Be at 0.5 Å, OH at 1.2 Å, OH at 1.6 Å", "TaNi₂ ends, before relaxing and in one cell of its face, in Ni, Ta at 0.6 Å, Ni at 1.3 Å, Ni at 1.9 Å"], "other_endings": ["in the same DFT with TaNi₂ ending in Ta, Ni at 0.6 Å, Ni at 1.3 Å, Ta at 1.9 Å, which ranks 0.07 J/m² behind: electron barrier 2.49 eV, hole barrier 5.12 eV, dipole −0.08 eV and work of separation 1.58 J/m² (its joined cell's furthest atom, of O, moved 0.33 Å)", "in the same DFT with BeO₂H₂ ending in H, O at 0.4 Å, Be at 1.1 Å, OH at 1.6 Å, which ranks 0.25 J/m² behind: electron barrier 2.15 eV, hole barrier 5.45 eV, dipole +0.95 eV and work of separation 1.19 J/m² (its joined cell's furthest atom, of H, moved 0.83 Å)", "another pair of endings ties with the first, in this ranking or in the potential's alone, so its values could have come first"], "bonding": "shortest distance across 2.11 Å (Ta–O, the film's atom first); contacts within 1.17 times their covalent radii and 0.7 Å of both atoms' shortest: Ta–O 4.9 per nm² at 2.11 Å, Ni–Be 4.9 per nm² at 2.46 Å", "structure": {"cell_A": [[4.432, 0.0, 0.0], [0.0, 4.564, 0.0], [0.0, 0.0, 43.2]], "symbols": "O H Be H O O H Be H O O H Be H O O H Be H O O H Be H O O H Be H O O H Be H O O H Be H O O H Be H O O H Be H O Ni Ta Ni Ni Ta Ni Ni Ta Ni Ni Ta Ni Ni Ta Ni Ni Ta Ni", "substrate_atoms": 50, "positions_from_the_learned_potential_A": [[3.87, 1.79, 7.53], [3.65, 2.68, 7.24], [2.77, 1.13, 8.33], [0.73, 1.94, 8.37], [2.97, 4.24, 8.8], [1.57, 1.91, 8.94], [3.91, 4.07, 9.01], [2.07, 3.24, 9.71], [0.98, 0.48, 10.1], [0.82, 4.1, 10.27], [3.03, 2.74, 10.94], [3.23, 1.8, 11.09], [4.27, 3.65, 11.49], [1.63, 2.61, 12.09], [3.69, 0.41, 12.2], [0.74, 2.69, 12.49], [2.8, 0.33, 12.6], [0.16, 1.37, 13.2], [1.19, 4.07, 13.6], [1.4, 0.45, 13.75], [3.61, 1.83, 14.42], [3.41, 2.77, 14.57], [2.37, 0.92, 14.97], [0.58, 1.95, 15.57], [2.96, 4.15, 15.68], [1.48, 1.87, 15.97], [3.85, 4.23, 16.08], [2.06, 3.2, 16.68], [1.02, 0.49, 17.08], [0.82, 4.11, 17.23], [3.04, 2.74, 17.9], [3.24, 1.79, 18.05], [4.27, 3.65, 18.45], [1.63, 2.61, 19.05], [3.69, 0.41, 19.16], [0.74, 2.69, 19.45], [2.8, 0.33, 19.56], [0.16, 1.36, 20.14], [1.2, 4.08, 20.55], [1.4, 0.46, 20.7], [3.63, 1.8, 21.41], [3.42, 2.74, 21.52], [2.36, 0.92, 21.92], [0.55, 1.9, 22.52], [2.88, 4.16, 22.68], [1.46, 1.91, 22.89], [3.74, 4.25, 23.15], [1.88, 3.28, 23.55], [0.9, 0.53, 24.09], [0.63, 4.15, 24.03], [0.31, 3.57, 35.96], [2.54, 2.26, 35.53], [0.32, 1.22, 34.84], [2.54, 4.5, 34.46], [0.32, 3.45, 33.63], [2.54, 2.21, 33.11], [0.32, 1.15, 32.31], [2.54, 4.53, 31.76], [0.32, 3.41, 31.08], [2.54, 2.18, 30.56], [0.32, 1.1, 29.79], [2.54, 4.44, 29.31], [0.33, 3.42, 28.46], [2.53, 2.17, 27.97], [0.32, 1.12, 27.11], [2.54, 4.39, 26.79], [0.3, 3.39, 25.97], [2.57, 2.01, 25.64]], "relaxed_positions_A": [[3.87, 1.79, 7.53], [3.65, 2.68, 7.24], [2.77, 1.13, 8.33], [0.73, 1.94, 8.37], [2.97, 4.24, 8.8], [1.57, 1.91, 8.94], [3.91, 4.07, 9.01], [2.07, 3.24, 9.71], [0.98, 0.48, 10.1], [0.82, 4.1, 10.27], [3.03, 2.74, 10.94], [3.23, 1.8, 11.09], [4.27, 3.65, 11.49], [1.63, 2.61, 12.09], [3.69, 0.41, 12.2], [0.74, 2.69, 12.49], [2.8, 0.33, 12.6], [0.16, 1.37, 13.2], [1.19, 4.07, 13.6], [1.4, 0.45, 13.75], [3.61, 1.83, 14.42], [3.41, 2.77, 14.57], [2.37, 0.92, 14.97], [0.58, 1.95, 15.57], [2.96, 4.15, 15.68], [1.48, 1.87, 15.97], [3.85, 4.23, 16.08], [2.06, 3.2, 16.68], [1.02, 0.49, 17.08], [0.82, 4.11, 17.23], [3.04, 2.74, 17.9], [3.24, 1.79, 18.05], [4.27, 3.65, 18.45], [1.63, 2.61, 19.05], [3.69, 0.41, 19.16], [0.74, 2.69, 19.45], [2.8, 0.33, 19.56], [0.16, 1.36, 20.16], [1.2, 4.08, 20.56], [1.41, 0.46, 20.7], [3.63, 1.79, 21.41], [3.42, 2.73, 21.57], [2.38, 0.89, 21.93], [0.58, 1.89, 22.56], [2.89, 4.11, 22.65], [1.49, 1.87, 22.92], [3.77, 4.2, 23.11], [1.93, 3.25, 23.6], [0.91, 0.49, 24.01], [0.64, 4.11, 23.98], [0.32, 3.58, 35.97], [2.54, 2.27, 35.54], [0.32, 1.22, 34.85], [2.54, 4.51, 34.47], [0.32, 3.45, 33.64], [2.54, 2.22, 33.12], [0.32, 1.16, 32.32], [2.54, 4.53, 31.77], [0.32, 3.41, 31.09], [2.54, 2.21, 30.56], [0.33, 1.12, 29.81], [2.54, 4.48, 29.31], [0.33, 3.44, 28.46], [2.54, 2.21, 27.98], [0.32, 1.16, 27.12], [2.55, 4.41, 26.8], [0.31, 3.44, 25.96], [2.59, 2.05, 25.64]], "largest_force_eV_per_A": 0.052}, "run_times": ["structure search with the learned potential PET-MAD and D3 (68 atoms): 346 s on 16 vCPUs (AMD EPYC).", "r²SCAN+rVV10 potentials and edges of a bulk crystal in our DFT code (20 atoms): 7 s on 16 vCPUs (AMD EPYC).", "HSE06 band edges of a bulk crystal in our DFT code (20 atoms): 13 s on 16 vCPUs (Intel Xeon).", "r²SCAN+rVV10 relaxation of a slab in our DFT code, 7 runs (18 to 68 atoms): 21 to 121 s each on 16 vCPUs (AMD EPYC, Intel Xeon).", "r²SCAN+rVV10 single point of a slab in our DFT code, 7 runs (18 to 68 atoms): 20 to 107 s each on 16 vCPUs (AMD EPYC, Intel Xeon)."]}